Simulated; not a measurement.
{"formula": "Ti5VS10", "space_group": "P-1", "property": "altermagnetism and spin splitting", "method": {"name": "r²SCAN", "program": "dft", "known_error": "Its classing of a given order agreed with a second analysis for all 137 antiferromagnets in our tests, so it is as sure as the calculated order and structure."}, "notes": ["The remaining notes are on the crystal's structure and ground state.", "Without a U, r²SCAN can turn an insulating sulfide or selenide with moments into a metal, as r²SCAN did GaV₄S₈ in our tests, though most such metals had no gap in HSE06 either.", "r²SCAN can give a metal moments that are too large, or that the real one lacks, and can choose the wrong order."], "values": {"is_altermagnet": false, "largest_spin_moment_within_a_sphere_μB": 2.03}, "structure": {"cell": {"a": 5.916, "b": 6.787, "c": 8.314, "alpha": 107.07, "beta": 110.89, "gamma": 89.96}, "sites": [["Ti", "1a", 0, 0, 0], ["Ti", "2i", 0.1977, 0.3991, 0.4021], ["Ti", "2i", 0.3937, 0.8066, 0.7897], ["V", "1e", 0.5, 0.5, 0], ["S", "2i", 0.0829, 0.7449, 0.4982], ["S", "2i", 0.1201, 0.6556, 0.8983], ["S", "2i", 0.2868, 0.1514, 0.9024], ["S", "2i", 0.3106, 0.055, 0.2963], ["S", "2i", 0.4845, 0.5441, 0.3001]], "relaxed_in": "r²SCAN", "starting_structure": "a guess, made by putting other elements into another crystal's structure, and relaxing or resizing it with learned potentials"}, "ground_state": {"method": "r²SCAN", "program": "dft", "energy_above_hull_meV_per_atom": 2, "magnetic_order": "antiferromagnetic"}, "notes_on_the_results": {"notes": ["In the calculated order, spins are opposed in all of the V–V pairs at 5.92 Å and in all at 6.79 Å. The real crystal's pattern can be another.", "It isn't an altermagnet, since a translation takes one spin's atoms to the other's, which makes the two spins' bands the same at every k-point. None of the orders that were searched is one."]}}